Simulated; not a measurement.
{"formula": "Y2Ni3CuSn4", "space_group": "P-4m2", "property": "orbital make-up of the electronic states", "method": {"name": "r²SCAN, with Löwdin's projections of the states", "program": "our DFT code", "known_error": "In our tests on 61 crystals, our DFT code and VASP agreed within 0.05 eV on a centre and 1 point on a share nine times in ten, but another choice of orbitals often changes a share by 10 to 60% of itself, and typically moves a centre by 0.1 eV, or by 0.3 for an early metal's d and 0.7 for a metal's p."}, "notes": ["Our DFT code projects the states on free atoms' orbitals, made orthogonal by Löwdin's method, and our own script averages over energy, so counts and shares are approximate.", "A shell's centre is the mean energy of the middle 80% of its filled states, over all its element's atoms, and its marks are the means around their 10% and 90% points. Its count includes its share of the bonds, so a formally empty shell has one too.", "Energies are from the Fermi level, and states are counted down to −12 eV, or −17 for Y 4d, Sn 5s and Sn 5p. A shell may have gaps between its marks, so its centre is a mean and needn't be a level. Weight in a distant band can pull a mark far out, and the centre too.", "Densities of states are of both spins, and are converged to about 5%, except beside narrow peaks and in dips. Those at the Fermi level are averaged over about 0.1 eV, so beside a steep edge they take in its tail.", "The rest of the states lies in shells that aren't named, such as most elements' outer s, or in no orbital, as between the atoms. Most metals' empty p shells aren't projected on, so their neighbours' counts and shares take in part of that weight.", "The d shell of Y is wide enough to take in part of the neighbours' states, so its weight in the filled states and at the Fermi level can be too high.", "These states are calculated without spin–orbit coupling, which would split Sn 5p."], "values": {"filled_shells": {"Y 4d": {"electrons_per_atom": 2.1, "centre_eV": -2.35, "lower_mark_eV": -7.0, "upper_mark_eV": -0.3}, "Ni 3d": {"electrons_per_atom": 9.0, "centre_eV": -1.89, "lower_mark_eV": -3.1, "upper_mark_eV": -0.9}, "Cu 3d": {"electrons_per_atom": 9.7, "centre_eV": -3.43, "lower_mark_eV": -4.1, "upper_mark_eV": -2.4}, "Sn 5s": {"electrons_per_atom": 1.4, "centre_eV": -8.03, "lower_mark_eV": -10.2, "upper_mark_eV": -3.6}, "Sn 5p": {"electrons_per_atom": 3.1, "centre_eV": -3.28, "lower_mark_eV": -6.4, "upper_mark_eV": -0.8}}, "states_at_the_fermi_level_per_eV_per_atom": 0.41, "mean_states_per_eV_per_atom_in_ranges_from_the_fermi_level": {"−1.5 to 0 eV": 0.82, "−0.3 to 0 eV": 0.44, "0 to 0.3 eV": 0.41, "0 to 1.5 eV": 0.33}, "shares_at_the_fermi_level_percent": {"Ni 3d": 31, "Y 4d": 29, "Sn 5p": 28, "Sn 5s": 3, "Cu 3d": 2, "the rest": 8}, "states_at_the_fermi_level_per_eV_per_atom_of_its_element": {"Y 4d": 0.59, "Ni 3d": 0.42, "Cu 3d": 0.093, "Sn 5s": 0.03, "Sn 5p": 0.28}}, "structure": {"cell": {"a": 4.341, "c": 10.237}, "sites": [["Y", "2g", 0, 0.5, 0.2409], ["Ni", "1a", 0, 0, 0], ["Ni", "2g", 0, 0.5, 0.6284], ["Cu", "1b", 0.5, 0.5, 0], ["Sn", "1c", 0.5, 0.5, 0.5], ["Sn", "1d", 0, 0, 0.5], ["Sn", "2g", 0, 0.5, 0.8688]], "relaxed_in": "r²SCAN", "starting_structure": "a guess, made by putting other elements into a known structure and scaling its cell"}, "ground_state": {"method": "r²SCAN", "program": "our DFT code", "energy_above_hull_meV_per_atom": 28, "magnetic_order": "none"}, "notes_on_the_results": {"notes": ["Within 1.5 eV of the Fermi level the density of states, per eV and atom and averaged over about 0.1 eV, is highest (1.38) at −1.45 eV. Within 1.5 eV of the Fermi level it is lowest (0.19) at +1.40 eV."]}, "run_times": {"this_property": ["Our DFT code, r²SCAN single point with density of states (10 atoms, 256 k-points, 1,575-point k-mesh for the density of states): 33 s on 16 vCPUs (AMD EPYC)."]}}